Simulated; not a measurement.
{"formula": "BaPdAl", "space_group": "P2_13", "property": "orbital make-up of the electronic states", "method": {"name": "r²SCAN, with Löwdin's projections of the states", "program": "our DFT code", "known_error": "In our tests on 61 crystals, our DFT code and VASP agreed within 0.05 eV on a centre and 1 point on a share nine times in ten, but another choice of orbitals often changes a share by 10 to 60% of itself, and typically moves a centre by 0.1 eV, or by 0.3 for an early metal's d and 0.7 for a metal's p."}, "notes": ["Our DFT code projects the states on free atoms' orbitals, made orthogonal by Löwdin's method, and our own script averages over energy, so counts and shares are approximate.", "A shell's centre is the mean energy of the middle 80% of its filled states, over all its element's atoms, and its marks are the means around their 10% and 90% points. Its count includes its share of the bonds, so a formally empty shell has one too.", "Energies are from the Fermi level, and states are counted down to −12 eV, or −17 for Ba 5p and Al 3p. A shell may have gaps between its marks, so its centre is a mean and needn't be a level. Weight in a distant band can pull a mark far out, and the centre too.", "Densities of states are of both spins, and are converged to about 5%, except beside narrow peaks and in dips. Those at the Fermi level are averaged over about 0.1 eV, so beside a steep edge they take in its tail.", "The rest of the states lies in shells that aren't named, such as most elements' outer s, or in no orbital, as between the atoms. Most metals' empty p shells aren't projected on, so their neighbours' counts and shares take in part of that weight.", "The empty d shell of Ba is projected on for the shares, and not for the counts.", "The d shell of Ba is wide enough to take in part of the neighbours' states, so its weight at the Fermi level can be too high.", "These states are calculated without spin–orbit coupling, which would split Ba 5p."], "caution": "The crystal's structure or ground state is in some doubt; see the notes after the results.", "structure": {"cell": {"a": 6.931}, "sites": [["Ba", "4a", 0.0946, 0.0946, 0.0946], ["Pd", "4a", 0.8373, 0.8373, 0.8373], ["Al", "4a", 0.399, 0.399, 0.399]], "relaxed_in": "r²SCAN", "starting_structure": "a guess, made by putting other elements into another crystal's structure, and relaxing or resizing it with learned potentials"}, "values": {"filled_shells": {"Ba 5p": {"electrons_per_atom": 6.0, "centre_eV": -13.89, "lower_mark_eV": -14.1, "upper_mark_eV": -13.6}, "Pd 4d": {"electrons_per_atom": 9.5, "centre_eV": -3.26, "lower_mark_eV": -4.1, "upper_mark_eV": -2.6}, "Al 3p": {"electrons_per_atom": 2.4, "centre_eV": -1.84, "lower_mark_eV": -4.9, "upper_mark_eV": -0.2}}, "states_at_the_fermi_level_per_eV_per_atom": 0.64, "mean_states_per_eV_per_atom_in_ranges_from_the_fermi_level": {"−1.5 to 0 eV": 0.44, "−0.3 to 0 eV": 0.64, "0 to 0.3 eV": 0.74, "0 to 1.5 eV": 0.57}, "shares_at_the_fermi_level_percent": {"Al 3p": 45, "Ba 5d": 32, "Pd 4d": 9, "the rest": 14}, "states_at_the_fermi_level_per_eV_per_atom_of_its_element": {"Ba 5d": 0.63, "Pd 4d": 0.17, "Al 3p": 0.87}}, "ground_state": {"method": "r²SCAN", "program": "our DFT code", "energy_above_hull_meV_per_atom": 2, "magnetic_order": "none"}, "notes_on_the_results": {"notes": ["Within 1.5 eV of the Fermi level the density of states, per eV and atom and averaged over about 0.1 eV, is highest (1.00) at the upper end of that range. Within 1.5 eV of the Fermi level it is lowest (0.081) at −1.35 eV.", "The remaining notes are on the crystal's structure and ground state.", "Only estimates put some other structures of this formula higher, so one may still be lower. They rest partly on a stored DFT result in our DFT code's r²SCAN+rVV10, shifted by a fit to the scale of our DFT code's r²SCAN, and partly on a structure that a learned potential relaxed, and DFT didn't."]}, "run_times": {"this_property": ["Our DFT code, r²SCAN single point with density of states, 2 runs (12 atoms, 5×5×5 k-mesh, 10×10×10 k-mesh for the density of states): 25 to 29 s each on 16 vCPUs (AMD EPYC).", "Of these, the runs added for the analysis of the shells (methods run: r²SCAN) used 6.7 vCPU-minutes.", "Of these, the runs added for the analysis of the Fermi level (methods run: r²SCAN) used 7.7 vCPU-minutes.", "A calculation may also rest on runs that weren't added for it."]}}